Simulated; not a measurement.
{"formula": "RbKPoSe4", "space_group": "Cm", "property": "orbital make-up of the electronic states", "method": {"name": "r²SCAN+rVV10, with Löwdin's projections of the states", "program": "our DFT code", "known_error": "In our tests on 61 crystals, our DFT code and VASP agreed within 0.05 eV on a centre and 1 point on a share nine times in ten, but another choice of orbitals often changes a share by 10 to 60% of itself, and typically moves a centre by 0.1 eV, or by 0.3 for an early metal's d and 0.7 for a metal's p."}, "notes": ["Our DFT code projects the states on free atoms' orbitals, made orthogonal by Löwdin's method, and our own script averages over energy, so counts and shares are approximate.", "A shell's centre is the mean energy of the middle 80% of its filled states, over all its element's atoms, and its marks are the means around their 10% and 90% points. Its count includes its share of the bonds, so a formally empty shell has one too.", "Energies are from the valence-band top, and states are counted down to −17 eV. A shell may have gaps between its marks, so its centre is a mean and needn't be a level. Weight in a distant band can pull a mark far out, and the centre too.", "The shares of the highest filled and the lowest empty state are means over any states that are degenerate with them. Those within 0.3 eV can differ, since a flatter band nearby can outweigh that state.", "The rest of the states lies in shells that aren't named, such as most elements' outer s, or in no orbital, as between the atoms. Most metals' empty p shells aren't projected on, so their neighbours' counts and shares take in part of that weight.", "These states are calculated without spin–orbit coupling, which would split Po 6p, Rb 4p and Se 4p.", "The remaining notes are on the crystal's structure and ground state.", "Nearly all the compounds of Po from which the hull is built are copies of like elements' compounds, so a missing competing phase is likelier than usual."], "caution": "The crystal's structure or ground state is in some doubt; see the notes after the results.", "values": {"filled_shells": {"Rb 4p": {"electrons_per_atom": 6.0, "centre_eV": -10.83, "lower_mark_eV": -11.1, "upper_mark_eV": -10.6}, "K 3p": {"electrons_per_atom": 6.0, "centre_eV": -13.89, "lower_mark_eV": -14.1, "upper_mark_eV": -13.8}, "Po 6p": {"electrons_per_atom": 3.7, "centre_eV": -2.63, "lower_mark_eV": -6.4, "upper_mark_eV": -1.0}, "Se 4p": {"electrons_per_atom": 4.5, "centre_eV": -2.56, "lower_mark_eV": -5.5, "upper_mark_eV": -0.6}}, "shares_within_0.3_eV_of_the_valence_band_top_percent": {"Se 4p": 92, "Po 6p": 4, "the rest": 4}, "shares_within_0.3_eV_of_the_conduction_band_bottom_percent": {"Se 4p": 76, "Po 6p": 8, "the rest": 16}, "shares_of_the_highest_filled_state_percent": {"Se 4p": 99, "the rest": 1}, "shares_of_the_lowest_empty_state_percent": {"Se 4p": 75, "Po 6p": 9, "the rest": 15}}, "structure": {"cell": {"a": 10.792, "b": 8.523, "c": 5.313, "beta": 115.9}, "sites": [["Rb", "2a", 0, 0, 0], ["K", "2a", 0.3508, 0, 0.6491], ["Po", "2a", 0.6757, 0, 0.3229], ["Se", "4b", 0.0882, 0.2569, 0.5892], ["Se", "4b", 0.2634, 0.2541, 0.0608]], "relaxed_in": "r²SCAN+rVV10", "starting_structure": "a guess, made by putting other elements into another crystal's structure, with its cell estimated from like compounds, by learned potentials and a fit to DFT's volumes"}, "ground_state": {"method": "r²SCAN+rVV10", "program": "our DFT code", "energy_above_hull_meV_per_atom": 3, "magnetic_order": "none"}, "notes_on_the_results": {"notes": ["The highest energy at which Rb 4p holds most of the states is −10.57 eV, with no empty range between that and the next filled states. The highest energy at which K 3p holds most of the states is −13.72 eV, with no empty range between that and the next filled states.", "The remaining notes are on the crystal's structure and ground state.", "Spin–orbit coupling narrows the gap in r²SCAN+rVV10 little, if at all. In our tests on such compounds of Pb, Bi or Po, that gap was typically 20 to 30% narrower than HSE06's, which may itself be too wide."]}, "run_times": {"this_property": ["Our DFT code, r²SCAN+rVV10 single point with density of states (7 atoms, 96 k-points, 972-point k-mesh for the density of states): 67 s on 16 vCPUs (Intel Xeon)."]}}